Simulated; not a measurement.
{"material": "Fm-3m LaS(100) on Imm2 SrSi₆N₈(100)", "family": "metals on semiconductors and insulators", "design": {"substrate": "SrSi6N8", "film": "LaS", "fit": 1}, "method": "One abrupt interface between two stoichiometric slabs in vacuum, at 0 K, with the film strained to the substrate. Indices are on the axes of each space group's standard setting. Each crystal was relaxed beforehand in r²SCAN+rVV10 in VASP. The learned potential PET-MAD ranked its faces and endings, and with D3 chose the arrangement, and but for magnetic metals and some other magnets set the film's thinning and inner displacements and each slab's far face, which DFT holds as they are. r²SCAN+rVV10 in our DFT code (PAW, 480 eV, dipole correction) relaxed up to 6 Å on each side of the interface, and the same atoms of each slab alone, for up to three pairs of endings. The values are those of the pair with the highest work of separation less the cost of its two cuts, which is the potential's less what the bare slabs gain in DFT. Band edges are those of the unstrained bulk crystals in HSE06, plus any spin–orbit shift from r²SCAN in VASP, lined up by the atoms' potentials in each slab's middle, and followed to the interface along any field there.", "check_against_measurements": {"summary": "The barriers were compared with published measurements on 249 pairs, whatever face was measured and with a pair's two barriers related by its measured gap, and were 0.45 eV off for electrons and 0.53 for holes (root mean square), with the largest misses on wide gaps. Their differences between two substrates under one metal beat predicting none, though for electrons only narrowly without the gaps of over 5 eV, but those between two metals on one substrate didn't: they were 0.44 eV off against 0.38, though 70% of those measured at 0.2 eV or more had the right sign. The works were compared with those of 62 pairs, mostly from liquid drops on ceramics or glass and then raised by 28% (the median by which the solid metals' calculated surface energies exceed their liquids' measured surface tensions), and were 0.76 J/m² too high on average, most of all on nitrides, SiC and diamond, and their differences were worse than predicting none (1.04 against 0.54 J/m²). The dipole is unchecked. Where two metals' barriers were calculated to differ by 0.65 eV or more, the measured difference was typically a third of that, so a ranking of metals is the calculation's, and may not hold in real contacts. The 25 electron barriers that were calculated at 0.6 eV or less, with 1.5 eV or more for holes, were 0.5 eV too low on average. About a fifth of the library was added after this comparison: most of its magnets, ordered alloys and semimetals, every crystal of over 24 atoms, and those with Pr, Nd or a noble gas. Eleven electron barriers with those metals, seven of them Cr's, were then 0.77 eV off, or 0.43 without Cr on BN, which was 2.2 eV too low. Three more were stopped unfinished.", "properties": {"electron barrier": {"bar": "missed, with an error in a change of substrate of 0.63 eV, against a bar of 0.40 and 1.31 for predicting no change", "least_change_taken_as_resolved": "0.65 eV"}, "hole barrier": {"bar": "missed, with an error in a change of substrate of 0.80 eV, against a bar of 0.40 and 1.71 for predicting no change", "least_change_taken_as_resolved": "0.8 eV"}}, "failed": {"a barrier's change between two metals on one substrate": "an error of 0.44 eV, against a bar of 0.40 and 0.38 for predicting no change", "work of separation": "an error in a change of 1.04 J/m², against a bar of 0.45 and 0.54 for predicting no change"}}, "warnings": ["Nothing tests how far the two crystals would react in time, or whether this interface could be grown. Other faces, endings or oxygen contents can give very different values."], "caution": "Some of these results are doubtful; see the notes after them.", "substrate": {"formula": "SrSi6N8", "space_group": "Imm2", "lattice_lengths_A": [7.863, 9.268, 4.807], "face": "(100)", "cells_in_the_ending": 1, "outer_planes_before_relaxing": "N, Si₂N₂ at 0.8 Å, SrSi₂N₂ at 2.3 Å (the cut goes through a plane of Si₂N₃, and leaves it partly filled, with N)", "on_the_relaxed_bare_face": "each element's outermost atom lies at a depth of 0.0 Å for N, 0.8 Å for Si and 2.4 Å for Sr", "hse06_gap_eV": 4.44, "r2scan_rvv10_gap_without_spin_orbit_coupling_eV": 3.67, "spin_orbit_coupling_included": true, "bare_ionisation_energy_eV": 7.42, "bare_electron_affinity_eV": 2.98}, "film": {"formula": "LaS", "space_group": "Fm-3m", "lattice_lengths_A": [5.866, 5.866, 5.866], "face": "(100)", "cells_in_the_ending": 1, "outer_planes_before_relaxing": "LaS, LaS at 2.9 Å", "on_the_relaxed_bare_face": "each element's outermost atom lies at a depth of 0.0 Å for S and 0.2 Å for La", "note": "The lattice lengths are the unstrained crystal's, and the bare levels the strained film's.", "bare_work_function_eV": 2.0}, "fit": "5 cells of LaS(100) on 2 of SrSi₆N₈(100), with [031] along [010], in 89.1 Å² and 190 atoms; the film is strained by +3.6% and −0.1% in the plane and −0.5% along its normal", "values": {"electron_barrier_eV": 1.6, "hole_barrier_eV": 2.84, "work_of_separation_J_per_m2": 1.77, "shortest_distance_across_A": 2.26, "interface_dipole_eV": -2.58}, "standard_errors": {}, "definitions": {"electron_barrier_eV": "The substrate's conduction edge less the Fermi level.", "hole_barrier_eV": "The Fermi level less the substrate's valence edge.", "work_of_separation_J_per_m2": "The energy to part the interface into two relaxed slabs, with the film still strained.", "shortest_distance_across_A": "The shortest distance between an atom of the substrate and one of the film.", "interface_dipole_eV": "How far joining raises the film's levels against the substrate's, from where a common vacuum level puts them."}, "search": ["the learned potential PET-MAD, with D3's dispersion, relaxed 32 placings, and has a work of separation of 1.76 J/m² for this one", "SrSi₆N₈ ends, before relaxing and in one cell of its face, in N, Si₂N₂ at 0.8 Å, SrSi₂N₂ at 2.3 Å (the cut goes through a plane of Si₂N₃, and leaves it partly filled, with N)", "LaS ends, before relaxing and in one cell of its face, in LaS, LaS at 2.9 Å"], "other_endings": [], "bonding": "shortest distance across 2.26 Å (S–Si, the film's atom first); contacts within 1.17 times their covalent radii and 0.7 Å of both atoms' shortest: S–Si 1.1 per nm² at 2.26 Å, La–N 9.0 per nm² at 2.28–2.98 Å, La–Si 4.5 per nm² at 2.81–3.07 Å", "structure": {"cell_A": [[0.0, 9.268, 0.0], [-9.613, 0.0, 0.0], [0.0, 0.0, 44.8]], "symbols": "N Si Si N N Sr Si Si N N N N Si Si N N Si Si N N Sr Si Si N N N N Si Si N N Si Si N N Sr Si Si N N N N Si Si N N Si Si N N Sr Si Si N N N N Si Si N N Si Si N N Sr Si Si N N N N Si Si N N Si Si N N Sr Si Si N N N N Si Si N N Si Si N N Sr Si Si N N N N Si Si N N Si Si N N Sr Si Si N N N N Si Si N N Si Si N N Sr Si Si N N N N Si Si N N Si Si N N Sr Si Si N N N N Si Si N La S La S La S La S La S La S La S La S La S La S La S La S La S La S La S La S La S La S La S La S", "substrate_atoms": 150, "positions_from_the_learned_potential_A": [[-4.46, 4.64, 6.82], [-0.22, 3.32, 7.61], [-0.22, 5.95, 7.61], [-1.66, 2.55, 7.63], [-1.66, 6.73, 7.63], [-0.06, 9.26, 9.27], [-2.43, 5.91, 8.91], [-2.43, 3.36, 8.91], [-4.11, 6.42, 9.0], [-4.11, 2.85, 9.0], [-1.75, 6.45, 10.46], [-1.75, 2.81, 10.45], [-0.04, 6.13, 10.6], [-0.04, 3.14, 10.6], [-2.19, 9.27, 10.63], [-4.5, 4.63, 11.26], [-2.46, 7.76, 11.35], [-2.46, 1.51, 11.35], [-4.17, 7.45, 11.51], [-4.17, 1.81, 11.51], [-2.4, 4.63, 12.94], [-0.09, 1.18, 12.94], [-0.09, 8.09, 12.94], [-1.75, 1.7, 12.94], [-1.75, 7.57, 12.94], [-4.16, 1.83, 14.38], [-4.16, 7.44, 14.38], [-2.46, 1.49, 14.54], [-2.46, 7.78, 14.54], [-4.54, 4.63, 14.58], [-2.14, 0.0, 15.24], [-0.05, 3.15, 15.28], [-0.05, 6.12, 15.28], [-1.76, 2.81, 15.44], [-1.76, 6.46, 15.44], [-0.0, 0.0, 16.88], [-2.49, 5.81, 16.88], [-2.49, 3.46, 16.88], [-4.16, 6.34, 16.88], [-4.16, 2.93, 16.88], [-1.76, 6.46, 18.31], [-1.76, 2.81, 18.31], [-0.05, 6.12, 18.48], [-0.05, 3.15, 18.48], [-2.14, 0.0, 18.51], [-4.54, 4.63, 19.17], [-2.46, 7.78, 19.21], [-2.46, 1.49, 19.21], [-4.16, 7.44, 19.38], [-4.16, 1.83, 19.38], [-2.4, 4.63, 20.81], [-0.09, 1.18, 20.81], [-0.09, 8.09, 20.81], [-1.75, 1.7, 20.81], [-1.75, 7.57, 20.81], [-4.17, 1.78, 22.27], [-4.16, 7.4, 22.22], [-2.45, 1.46, 22.41], [-2.46, 7.72, 22.39], [-4.5, 4.57, 22.55], [-2.18, 9.21, 23.13], [-0.07, 3.14, 23.19], [-0.04, 6.09, 23.13], [-1.74, 2.69, 23.42], [-1.75, 6.41, 23.28], [-9.44, 9.22, 24.25], [-2.53, 5.73, 24.69], [-2.5, 3.36, 24.86], [-4.13, 6.43, 24.68], [-4.13, 2.66, 24.81], [-1.77, 6.18, 26.13], [-1.77, 2.96, 26.39], [-0.08, 6.25, 26.24], [-0.04, 3.19, 26.43], [-4.55, 4.63, 26.76], [-9.26, 4.64, 6.82], [-5.03, 3.32, 7.61], [-5.03, 5.95, 7.61], [-6.46, 2.55, 7.63], [-6.46, 6.73, 7.63], [-4.87, 9.26, 9.27], [-7.24, 5.91, 8.91], [-7.24, 3.36, 8.91], [-8.91, 6.42, 9.0], [-8.91, 2.85, 9.0], [-6.56, 6.45, 10.46], [-6.56, 2.81, 10.45], [-4.85, 6.13, 10.6], [-4.85, 3.14, 10.6], [-7.0, 9.27, 10.63], [-9.31, 4.63, 11.26], [-7.26, 7.76, 11.35], [-7.26, 1.51, 11.35], [-8.97, 7.45, 11.51], [-8.97, 1.81, 11.51], [-7.21, 4.63, 12.94], [-4.9, 1.18, 12.94], [-4.9, 8.09, 12.94], [-6.56, 1.7, 12.94], [-6.56, 7.57, 12.94], [-8.97, 1.83, 14.38], [-8.97, 7.44, 14.38], [-7.26, 1.49, 14.54], [-7.26, 7.78, 14.54], [-9.35, 4.63, 14.58], [-6.94, 0.0, 15.24], [-4.86, 3.15, 15.28], [-4.86, 6.12, 15.28], [-6.56, 2.81, 15.44], [-6.56, 6.46, 15.44], [-4.81, 0.0, 16.88], [-7.3, 5.81, 16.88], [-7.3, 3.46, 16.88], [-8.96, 6.34, 16.88], [-8.96, 2.93, 16.88], [-6.56, 6.46, 18.31], [-6.56, 2.81, 18.31], [-4.86, 6.12, 18.48], [-4.86, 3.15, 18.48], [-6.94, 0.0, 18.51], [-9.35, 4.63, 19.17], [-7.26, 7.78, 19.21], [-7.26, 1.49, 19.21], [-8.97, 7.44, 19.38], [-8.97, 1.83, 19.38], [-7.21, 4.63, 20.81], [-4.9, 1.18, 20.81], [-4.9, 8.09, 20.81], [-6.56, 1.7, 20.81], [-6.56, 7.57, 20.81], [-8.98, 1.81, 22.27], [-8.97, 7.43, 22.23], [-7.26, 1.52, 22.4], [-7.26, 7.75, 22.38], [-9.36, 4.6, 22.46], [-6.99, 9.26, 23.11], [-4.86, 3.08, 23.21], [-4.87, 6.09, 23.14], [-6.57, 2.8, 23.36], [-6.56, 6.47, 23.3], [-4.71, 9.16, 24.32], [-7.25, 5.98, 24.87], [-7.31, 3.5, 24.82], [-8.93, 6.46, 24.69], [-8.98, 2.97, 24.79], [-6.5, 6.84, 26.17], [-6.6, 2.75, 26.2], [-4.87, 6.29, 26.28], [-4.95, 3.08, 26.29], [-9.11, 4.77, 27.05], [-4.42, 2.03, 37.74], [-7.31, 2.96, 37.98], [-7.3, 2.96, 34.96], [-4.43, 2.03, 34.96], [-4.43, 2.05, 32.13], [-7.27, 2.94, 31.94], [-7.47, 3.05, 28.38], [-4.41, 1.77, 28.07], [-0.58, 3.88, 37.74], [-3.46, 4.81, 37.98], [-3.46, 4.81, 34.96], [-0.58, 3.89, 34.96], [-0.6, 3.88, 32.19], [-3.46, 4.81, 31.97], [-2.7, 5.07, 28.0], [-0.59, 3.69, 29.52], [-2.5, 7.59, 37.74], [-5.38, 8.52, 37.98], [-5.38, 8.52, 34.96], [-2.5, 7.59, 34.96], [-2.53, 7.62, 32.01], [-5.39, 8.54, 31.86], [-5.49, 8.19, 28.42], [-2.45, 7.83, 29.14], [-8.27, 0.18, 37.74], [-1.54, 1.1, 37.98], [-1.53, 1.11, 34.96], [-8.27, 0.18, 34.96], [-8.25, 0.2, 32.0], [-1.56, 1.11, 31.93], [-1.48, 1.3, 28.42], [-8.23, 0.14, 29.02], [-6.35, 5.74, 37.74], [-9.23, 6.67, 37.98], [-9.23, 6.67, 34.96], [-6.35, 5.74, 34.96], [-6.3, 5.71, 32.12], [-9.25, 6.69, 31.99], [-9.02, 6.51, 28.95], [-6.35, 5.66, 29.35]], "relaxed_positions_A": [[-4.46, 4.64, 6.82], [-0.22, 3.32, 7.61], [-0.22, 5.95, 7.61], [-1.66, 2.55, 7.63], [-1.66, 6.73, 7.63], [-0.06, 9.26, 9.27], [-2.43, 5.91, 8.91], [-2.43, 3.36, 8.91], [-4.11, 6.42, 9.0], [-4.11, 2.85, 9.0], [-1.75, 6.45, 10.46], [-1.75, 2.81, 10.45], [-0.04, 6.13, 10.6], [-0.04, 3.14, 10.6], [-2.19, 9.27, 10.63], [-4.5, 4.63, 11.26], [-2.46, 7.76, 11.35], [-2.46, 1.51, 11.35], [-4.17, 7.45, 11.51], [-4.17, 1.81, 11.51], [-2.4, 4.63, 12.94], [-0.09, 1.18, 12.94], [-0.09, 8.09, 12.94], [-1.75, 1.7, 12.94], [-1.75, 7.57, 12.94], [-4.16, 1.83, 14.38], [-4.16, 7.44, 14.38], [-2.46, 1.49, 14.54], [-2.46, 7.78, 14.54], [-4.54, 4.63, 14.58], [-2.14, 0.0, 15.24], [-0.05, 3.15, 15.28], [-0.05, 6.12, 15.28], [-1.76, 2.81, 15.44], [-1.76, 6.46, 15.44], [-0.0, 0.0, 16.88], [-2.49, 5.81, 16.88], [-2.49, 3.46, 16.88], [-4.16, 6.34, 16.88], [-4.16, 2.93, 16.88], [-1.76, 6.46, 18.31], [-1.76, 2.81, 18.31], [-0.05, 6.12, 18.48], [-0.05, 3.15, 18.48], [-2.14, 0.0, 18.51], [-4.54, 4.63, 19.17], [-2.46, 7.78, 19.21], [-2.46, 1.49, 19.21], [-4.16, 7.44, 19.38], [-4.16, 1.83, 19.38], [-2.4, 4.63, 20.81], [-0.09, 1.18, 20.81], [-0.09, 8.09, 20.81], [-1.75, 1.7, 20.81], [-1.75, 7.57, 20.81], [-4.16, 1.78, 22.25], [-4.17, 7.41, 22.22], [-2.45, 1.46, 22.43], [-2.46, 7.72, 22.41], [-4.52, 4.58, 22.5], [-2.17, 9.22, 23.14], [-0.06, 3.16, 23.18], [-0.04, 6.1, 23.13], [-1.73, 2.71, 23.39], [-1.76, 6.39, 23.26], [-9.44, 9.25, 24.36], [-2.54, 5.72, 24.7], [-2.5, 3.35, 24.85], [-4.15, 6.39, 24.68], [-4.14, 2.67, 24.78], [-1.82, 6.28, 26.11], [-1.73, 2.86, 26.33], [-0.14, 6.38, 26.24], [-0.03, 3.26, 26.42], [-4.5, 4.59, 26.76], [-9.26, 4.64, 6.82], [-5.03, 3.32, 7.61], [-5.03, 5.95, 7.61], [-6.46, 2.55, 7.63], [-6.46, 6.73, 7.63], [-4.87, 9.26, 9.27], [-7.24, 5.91, 8.91], [-7.24, 3.36, 8.91], [-8.91, 6.42, 9.0], [-8.91, 2.85, 9.0], [-6.56, 6.45, 10.46], [-6.56, 2.81, 10.45], [-4.85, 6.13, 10.6], [-4.85, 3.14, 10.6], [-7.0, 9.27, 10.63], [-9.31, 4.63, 11.26], [-7.26, 7.76, 11.35], [-7.26, 1.51, 11.35], [-8.97, 7.45, 11.51], [-8.97, 1.81, 11.51], [-7.21, 4.63, 12.94], [-4.9, 1.18, 12.94], [-4.9, 8.09, 12.94], [-6.56, 1.7, 12.94], [-6.56, 7.57, 12.94], [-8.97, 1.83, 14.38], [-8.97, 7.44, 14.38], [-7.26, 1.49, 14.54], [-7.26, 7.78, 14.54], [-9.35, 4.63, 14.58], [-6.94, 0.0, 15.24], [-4.86, 3.15, 15.28], [-4.86, 6.12, 15.28], [-6.56, 2.81, 15.44], [-6.56, 6.46, 15.44], [-4.81, 0.0, 16.88], [-7.3, 5.81, 16.88], [-7.3, 3.46, 16.88], [-8.96, 6.34, 16.88], [-8.96, 2.93, 16.88], [-6.56, 6.46, 18.31], [-6.56, 2.81, 18.31], [-4.86, 6.12, 18.48], [-4.86, 3.15, 18.48], [-6.94, 0.0, 18.51], [-9.35, 4.63, 19.17], [-7.26, 7.78, 19.21], [-7.26, 1.49, 19.21], [-8.97, 7.44, 19.38], [-8.97, 1.83, 19.38], [-7.21, 4.63, 20.81], [-4.9, 1.18, 20.81], [-4.9, 8.09, 20.81], [-6.56, 1.7, 20.81], [-6.56, 7.57, 20.81], [-8.98, 1.82, 22.27], [-8.97, 7.45, 22.23], [-7.26, 1.53, 22.42], [-7.26, 7.76, 22.4], [-9.36, 4.62, 22.41], [-6.99, 9.27, 23.12], [-4.85, 3.09, 23.19], [-4.88, 6.08, 23.14], [-6.58, 2.83, 23.34], [-6.57, 6.47, 23.3], [-4.74, 9.12, 24.4], [-7.26, 5.99, 24.88], [-7.3, 3.53, 24.81], [-8.94, 6.46, 24.68], [-8.97, 3.04, 24.77], [-6.49, 6.82, 26.17], [-6.61, 2.77, 26.19], [-4.87, 6.23, 26.31], [-4.95, 3.05, 26.28], [-9.23, 4.87, 27.06], [-4.34, 1.94, 37.74], [-7.23, 2.86, 37.98], [-7.22, 2.87, 34.96], [-4.34, 1.94, 34.95], [-4.33, 1.96, 32.12], [-7.19, 2.85, 31.93], [-7.44, 2.92, 28.42], [-4.37, 1.65, 27.96], [-0.5, 3.79, 37.74], [-3.38, 4.72, 37.98], [-3.38, 4.72, 34.96], [-0.5, 3.79, 34.95], [-0.49, 3.78, 32.15], [-3.37, 4.71, 31.97], [-2.64, 5.04, 28.0], [-0.58, 3.5, 29.47], [-2.42, 7.5, 37.74], [-5.3, 8.43, 37.98], [-5.3, 8.43, 34.96], [-2.42, 7.5, 34.95], [-2.44, 7.51, 32.01], [-5.3, 8.45, 31.84], [-5.41, 8.1, 28.53], [-2.37, 7.75, 29.19], [-8.19, 0.08, 37.74], [-1.46, 1.01, 37.98], [-1.45, 1.01, 34.96], [-8.19, 0.09, 34.95], [-8.19, 0.11, 32.01], [-1.48, 1.0, 32.0], [-1.36, 1.13, 28.18], [-8.15, 0.08, 29.07], [-6.27, 5.64, 37.74], [-9.15, 6.57, 37.98], [-9.14, 6.57, 34.96], [-6.27, 5.65, 34.95], [-6.23, 5.64, 32.1], [-9.15, 6.59, 31.97], [-8.96, 6.43, 28.95], [-6.29, 5.52, 29.34]], "largest_force_eV_per_A": 0.057}, "notes_on_the_results": {"known_limit": "Against measurements of liquid metals on crystals with a gap, this method's works of separation did worse than predicting no change. They are those of ideal, clean faces, and can be many times the measured ones, above all on diamond, SiC and nitrides. Our DFT code often warns that a k-mesh, which is shifted off Γ, lacks the crystal's symmetry. For 107 bulk crystals with that warning, the HSE06 gaps were within 0.1 eV of VASP's. Its effect on the slabs is untested. ", "warnings": ["SrSi₆N₈'s bare levels, and so the dipole, are those of its partly filled plane, and may be far from a real surface's. So may the line-up, where the crystals hardly bond.", "The joined cell has rearranged, moving an atom of La in LaS by 1.4 Å, and another search could end elsewhere.", "The crystals have begun to react or mix, and the values include that. These atoms have lost at least half of their shortest bonds to their own crystal, and are bonded to the other: 1 La of LaS (from S to N)."]}, "run_times": ["structure search with the learned potential PET-MAD and D3 (190 atoms): 516 s on 16 vCPUs (AMD EPYC).", "r²SCAN+rVV10 potentials and edges of a bulk crystal in our DFT code (15 atoms): 15 s on 16 vCPUs (Intel Xeon).", "HSE06 band edges of a bulk crystal in our DFT code (15 atoms): 12 s on 16 vCPUs (AMD EPYC).", "r²SCAN+rVV10 relaxation of a slab in our DFT code, 3 runs (40 to 190 atoms): 49 to 557 s each on 16 vCPUs (Intel Xeon).", "r²SCAN+rVV10 single point of a slab in our DFT code, 3 runs (40 to 190 atoms): 71 to 595 s each on 16 vCPUs (AMD EPYC, Intel Xeon)."]}